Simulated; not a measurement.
{"material": "P6/mmm YCu₅(10-10) on Pnna BiTaO₄(100)", "family": "metals on semiconductors and insulators", "design": {"substrate": "BiTaO4", "film": "YCu5", "fit": 1}, "method": "One abrupt interface between two stoichiometric slabs in vacuum, at 0 K, with the film strained to the substrate. Indices are on the axes of each space group's standard setting. Each crystal was relaxed beforehand in r²SCAN+rVV10 in VASP. The learned potential PET-MAD ranked its faces and endings, and with D3 chose the arrangement, and but for magnetic metals and some other magnets set the film's thinning and inner displacements and each slab's far face, which DFT holds as they are. r²SCAN+rVV10 in our DFT code (PAW, 480 eV, dipole correction) relaxed up to 6 Å on each side of the interface, and the same atoms of each slab alone, for up to three pairs of endings. The values are those of the pair with the highest work of separation less the cost of its two cuts, which is the potential's less what the bare slabs gain in DFT. That pair's bare substrate is then looked up in a table, made once beforehand, of the slabs that this library's calculations relaxed for the same cut of that face. The lowest in the same cell and on the same k-mesh is taken, unless one on another mesh, or in a smaller cell that tiles this one, is clearly lower. Any with more paired anions is passed over. The table's slab is run as it stands, in this cell and on this k-mesh, and here it's 0.17 J/m² lower than the search's own. So the work of separation, the substrate's bare levels and the dipole are that slab's. The bare film is the search's own, and may not be its lowest. The field that carries the joined cell's band edges to the interface is still fitted with the search's own slab. Band edges are those of the unstrained bulk crystals in HSE06, plus any spin–orbit shift, lined up by the atoms' potentials in each slab's middle, and followed to the interface along any field there. The spin–orbit shifts of BiTaO₄ are HSE06's own, on that build. They're how far the whole zone's edges move, against the mean potential, when the coupling is turned on.", "check_against_measurements": {"summary": "The barriers were compared with published measurements on 249 pairs, whatever face was measured and with a pair's two barriers related by its measured gap, and were 0.45 eV off for electrons and 0.53 for holes (root mean square), with the largest misses on wide gaps. Their differences between two substrates under one metal beat predicting none, though for electrons only narrowly without the gaps of over 5 eV, but those between two metals on one substrate didn't: they were 0.44 eV off against 0.38, though 70% of those measured at 0.2 eV or more had the right sign. The works were compared with those of 62 pairs, mostly from liquid drops on ceramics or glass and then raised by 28% (the median by which the solid metals' calculated surface energies exceed their liquids' measured surface tensions), and were 0.76 J/m² too high on average, most of all on nitrides, SiC and diamond, and their differences were worse than predicting none (1.04 against 0.54 J/m²). The dipole is unchecked. Where two metals' barriers were calculated to differ by 0.65 eV or more, the measured difference was typically a third of that, so a ranking of metals is the calculation's, and may not hold in real contacts. The 25 electron barriers that were calculated at 0.6 eV or less, with 1.5 eV or more for holes, were 0.5 eV too low on average. About a fifth of the library was added after this comparison: most of its magnets, ordered alloys and semimetals, every crystal of over 24 atoms, and those with Pr, Nd or a noble gas. Eleven electron barriers with those metals, seven of them Cr's, were then 0.77 eV off, or 0.43 without Cr on BN, which was 2.2 eV too low. Three more were stopped unfinished.", "properties": {"electron barrier": {"bar": "missed, with an error in a change of substrate of 0.63 eV, against a bar of 0.40 and 1.31 for predicting no change", "least_change_taken_as_resolved": "0.65 eV"}, "hole barrier": {"bar": "missed, with an error in a change of substrate of 0.80 eV, against a bar of 0.40 and 1.71 for predicting no change", "least_change_taken_as_resolved": "0.8 eV"}}, "failed": {"a barrier's change between two metals on one substrate": "an error of 0.44 eV, against a bar of 0.40 and 0.38 for predicting no change", "work of separation": "an error in a change of 1.04 J/m², against a bar of 0.45 and 0.54 for predicting no change"}}, "known_limit": "Against measurements of liquid metals on crystals with a gap, this method's works of separation did worse than predicting no change. They are those of ideal, clean faces, and can be many times the measured ones, above all on diamond, SiC and nitrides.", "warnings": ["Nothing tests how far the two crystals would react in time, or whether this interface could be grown. Other faces, endings or oxygen contents can give very different values."], "caution": "Some of these results are doubtful; see the notes after them.", "substrate": {"formula": "BiTaO4", "space_group": "Pnna", "lattice_lengths_A": [5.634, 11.756, 4.963], "face": "(100)", "cells_in_the_ending": 1, "outer_planes_before_relaxing": "TaO₂, O₂ at 0.3 Å, Bi₂ at 0.9 Å, TaO₂ at 1.5 Å", "on_the_relaxed_bare_face": "each element's outermost atom lies at a depth of 0.0 Å for O, 0.3 Å for Bi and 1.2 Å for Ta", "hse06_gap_eV": 4.14, "r2scan_rvv10_gap_without_spin_orbit_coupling_eV": 3.47, "spin_orbit_coupling_included": true, "bare_ionisation_energy_eV": 7.22, "bare_electron_affinity_eV": 3.08}, "film": {"formula": "YCu5", "space_group": "P6/mmm", "lattice_lengths_A": [4.995, 4.995, 4.01], "face": "(10-10)", "cells_in_the_ending": 1, "outer_planes_before_relaxing": "YCu, Cu at 1.4 Å, Cu₂ at 2.2 Å, Cu at 2.9 Å", "on_the_relaxed_bare_face": "each element's outermost atom lies at a depth of 0.0 Å for Y and 0.0 Å for Cu", "note": "The lattice lengths are the unstrained crystal's, and the bare levels the strained film's.", "bare_work_function_eV": 3.44}, "fit": "3 cells of YCu₅(10-10) on 1 of BiTaO₄(100), with [1-210] along [001], in 58.3 Å² and 138 atoms; the film is strained by −0.6% and −2.3% in the plane and +1.7% along its normal", "values": {"electron_barrier_eV": 0.3, "hole_barrier_eV": 3.84, "work_of_separation_J_per_m2": 2.43, "shortest_distance_across_A": 2.06, "interface_dipole_eV": 0.06}, "standard_errors": {}, "definitions": {"electron_barrier_eV": "The substrate's conduction edge less the Fermi level.", "hole_barrier_eV": "The Fermi level less the substrate's valence edge.", "work_of_separation_J_per_m2": "The energy to part the interface into two relaxed slabs, with the film still strained.", "shortest_distance_across_A": "The shortest distance between an atom of the substrate and one of the film.", "interface_dipole_eV": "How far joining raises the film's levels against the substrate's, from where a common vacuum level puts them."}, "search": ["the learned potential PET-MAD, with D3's dispersion, relaxed 32 placings of 2 pairs of endings, and has a work of separation of 2.86 J/m² for this one, against its own bare slabs", "BiTaO₄ ends, before relaxing and in one cell of its face, in TaO₂, O₂ at 0.3 Å, Bi₂ at 0.9 Å, TaO₂ at 1.5 Å", "YCu₅ ends, before relaxing and in one cell of its face, in YCu, Cu at 1.4 Å, Cu₂ at 2.2 Å, Cu at 2.9 Å"], "other_endings": [], "bonding": "shortest distance across 2.06 Å (Cu–O, the film's atom first); contacts within 1.17 times their covalent radii and 0.7 Å of both atoms' shortest: Cu–O 5.1 per nm² at 2.06–2.23 Å, Y–O 13.7 per nm² at 2.14–2.60 Å, Cu–Bi 3.4 per nm² at 2.70–2.93 Å", "structure": {"cell_A": [[4.963, 0.0, 0.0], [0.0, 11.756, 0.0], [0.0, 0.0, 46.08]], "symbols": "O O Ta O O Bi Bi O O Ta O O O O Ta O O Bi Bi O O Ta O O O O Ta O O Bi Bi O O Ta O O O O Ta O O Bi Bi O O Ta O O O O Ta O O Bi Bi O O Ta O O O O Ta O O Bi Bi O O Ta O O O O Ta O O Bi Bi O O Ta O O Cu Cu Cu Cu Y Cu Cu Cu Cu Cu Y Cu Cu Cu Cu Cu Y Cu Cu Cu Cu Cu Y Cu Cu Cu Cu Cu Y Cu Cu Cu Cu Cu Y Cu Cu Cu Cu Cu Y Cu Cu Cu Cu Cu Y Cu Cu Cu Cu Cu Y Cu", "substrate_atoms": 84, "positions_from_the_learned_potential_A": [[4.55, 1.93, 7.35], [3.05, 4.44, 7.08], [3.67, 3.33, 8.31], [4.88, 7.75, 7.92], [2.48, 9.23, 7.52], [0.82, 0.43, 8.14], [1.3, 6.19, 7.89], [0.25, 4.28, 9.05], [2.23, 2.09, 8.88], [3.59, 8.85, 8.84], [4.4, 10.72, 9.09], [2.64, 7.0, 9.3], [0.16, 1.38, 10.04], [2.69, 4.28, 9.98], [1.31, 2.99, 10.53], [4.8, 8.19, 10.6], [2.45, 9.46, 10.44], [3.79, 11.65, 11.06], [3.65, 6.03, 11.03], [0.05, 3.65, 11.74], [2.46, 2.19, 11.76], [1.2, 8.8, 11.71], [0.46, 10.65, 11.97], [2.0, 6.99, 11.99], [4.52, 1.14, 13.0], [2.92, 4.73, 13.0], [3.72, 2.94, 13.27], [0.04, 8.17, 13.3], [2.45, 9.46, 13.3], [1.12, 0.0, 13.91], [1.36, 5.88, 13.91], [0.04, 3.58, 14.53], [2.45, 2.29, 14.53], [3.72, 8.82, 14.56], [4.52, 10.61, 14.83], [2.92, 7.02, 14.83], [0.44, 1.14, 15.81], [2.04, 4.73, 15.81], [1.24, 2.94, 16.08], [4.93, 8.17, 16.11], [2.52, 9.46, 16.11], [3.84, 0.0, 16.73], [3.6, 5.88, 16.73], [4.93, 3.58, 17.34], [2.52, 2.29, 17.34], [1.24, 8.82, 17.37], [0.44, 10.61, 17.64], [2.04, 7.02, 17.64], [4.52, 1.14, 18.63], [2.92, 4.73, 18.63], [3.72, 2.94, 18.9], [0.04, 8.17, 18.93], [2.45, 9.46, 18.93], [1.12, 0.0, 19.55], [1.36, 5.88, 19.55], [0.04, 3.58, 20.16], [2.45, 2.29, 20.16], [3.72, 8.82, 20.19], [4.52, 10.61, 20.46], [2.92, 7.02, 20.46], [0.53, 1.07, 21.57], [1.97, 4.8, 21.57], [1.24, 2.94, 21.7], [0.07, 7.94, 21.6], [2.39, 9.72, 21.57], [3.71, 11.72, 22.28], [3.71, 5.92, 22.3], [4.87, 3.4, 23.02], [2.46, 2.52, 23.14], [1.24, 8.83, 22.8], [4.75, 10.14, 23.32], [2.72, 7.6, 23.27], [4.09, 0.93, 24.82], [3.14, 4.73, 24.96], [3.78, 2.9, 24.56], [0.33, 7.87, 24.34], [2.18, 9.93, 24.25], [1.32, 0.16, 24.97], [1.08, 5.64, 25.12], [0.3, 3.48, 25.74], [2.95, 2.53, 26.43], [3.7, 8.84, 24.77], [4.12, 10.02, 26.22], [3.1, 7.54, 25.96], [3.63, 8.5, 39.0], [4.83, 10.45, 38.28], [2.43, 10.46, 38.28], [1.15, 8.5, 37.78], [3.63, 8.5, 36.24], [1.15, 10.46, 36.2], [1.15, 8.5, 34.73], [2.39, 10.46, 34.04], [4.88, 10.46, 34.04], [3.63, 8.5, 33.31], [1.15, 8.49, 31.91], [3.62, 10.51, 31.86], [3.62, 8.51, 30.57], [4.9, 10.47, 29.73], [2.39, 10.47, 29.67], [1.17, 8.51, 29.04], [3.65, 8.5, 27.8], [1.18, 10.57, 27.43], [3.63, 0.66, 39.0], [4.83, 2.62, 38.28], [2.43, 2.62, 38.28], [1.15, 0.66, 37.78], [3.63, 0.66, 36.24], [1.15, 2.62, 36.2], [1.15, 0.66, 34.73], [2.39, 2.62, 34.04], [4.88, 2.62, 34.04], [3.63, 0.66, 33.31], [1.16, 0.68, 31.82], [3.66, 2.61, 31.81], [3.63, 0.67, 30.28], [4.84, 2.61, 29.55], [2.36, 2.61, 29.67], [1.15, 0.67, 28.92], [3.68, 0.54, 27.15], [1.16, 2.6, 27.41], [3.63, 4.58, 39.0], [4.83, 6.54, 38.28], [2.43, 6.54, 38.28], [1.15, 4.58, 37.78], [3.63, 4.58, 36.24], [1.15, 6.54, 36.2], [1.15, 4.58, 34.73], [2.39, 6.54, 34.04], [4.88, 6.54, 34.04], [3.63, 4.58, 33.31], [1.15, 4.54, 31.86], [3.63, 6.49, 31.88], [3.64, 4.56, 30.32], [4.89, 6.55, 29.76], [2.39, 6.54, 29.74], [1.16, 4.57, 29.02], [3.69, 4.47, 27.26], [1.09, 6.46, 27.62]], "relaxed_positions_A": [[4.55, 1.93, 7.35], [3.05, 4.44, 7.08], [3.67, 3.33, 8.31], [4.88, 7.75, 7.92], [2.48, 9.23, 7.52], [0.82, 0.43, 8.14], [1.3, 6.19, 7.89], [0.25, 4.28, 9.05], [2.23, 2.09, 8.88], [3.59, 8.85, 8.84], [4.4, 10.72, 9.09], [2.64, 7.0, 9.3], [0.16, 1.38, 10.04], [2.69, 4.28, 9.98], [1.31, 2.99, 10.53], [4.8, 8.19, 10.6], [2.45, 9.46, 10.44], [3.79, 11.65, 11.06], [3.65, 6.03, 11.03], [0.05, 3.65, 11.74], [2.46, 2.19, 11.76], [1.2, 8.8, 11.71], [0.46, 10.65, 11.97], [2.0, 6.99, 11.99], [4.52, 1.14, 13.0], [2.92, 4.73, 13.0], [3.72, 2.94, 13.27], [0.04, 8.17, 13.3], [2.45, 9.46, 13.3], [1.12, 0.0, 13.91], [1.36, 5.88, 13.91], [0.04, 3.58, 14.53], [2.45, 2.29, 14.53], [3.72, 8.82, 14.56], [4.52, 10.61, 14.83], [2.92, 7.02, 14.83], [0.44, 1.14, 15.81], [2.04, 4.73, 15.81], [1.24, 2.94, 16.08], [4.93, 8.17, 16.11], [2.52, 9.46, 16.11], [3.84, 0.0, 16.73], [3.6, 5.88, 16.73], [4.93, 3.58, 17.34], [2.52, 2.29, 17.34], [1.24, 8.82, 17.37], [0.44, 10.61, 17.64], [2.04, 7.02, 17.64], [4.52, 1.14, 18.63], [2.92, 4.73, 18.63], [3.72, 2.94, 18.9], [0.04, 8.17, 18.93], [2.45, 9.46, 18.93], [1.12, 0.0, 19.55], [1.36, 5.88, 19.55], [0.04, 3.58, 20.16], [2.45, 2.29, 20.16], [3.72, 8.82, 20.19], [4.52, 10.61, 20.46], [2.92, 7.02, 20.46], [0.52, 1.07, 21.52], [1.9, 4.82, 21.57], [1.23, 2.94, 21.74], [0.06, 7.98, 21.61], [2.39, 9.71, 21.53], [3.71, 11.72, 22.3], [3.65, 5.87, 22.41], [4.94, 3.35, 23.1], [2.55, 2.51, 23.04], [1.24, 8.87, 22.83], [4.72, 10.13, 23.3], [2.68, 7.57, 23.32], [3.28, 0.89, 24.94], [3.04, 4.79, 24.65], [3.73, 2.83, 24.64], [0.35, 8.0, 24.4], [2.24, 10.0, 24.13], [0.94, 0.54, 25.11], [1.01, 5.73, 25.03], [0.12, 3.84, 25.81], [2.86, 2.8, 26.48], [3.68, 8.94, 24.8], [3.99, 10.13, 26.28], [3.15, 7.58, 25.99], [3.41, 8.6, 39.03], [4.61, 10.56, 38.3], [2.21, 10.56, 38.3], [0.93, 8.6, 37.81], [3.41, 8.6, 36.26], [0.93, 10.56, 36.22], [0.93, 8.6, 34.75], [2.17, 10.56, 34.06], [4.65, 10.56, 34.06], [3.41, 8.6, 33.34], [0.93, 8.59, 31.93], [3.39, 10.61, 31.88], [3.41, 8.61, 30.58], [4.66, 10.57, 29.75], [2.15, 10.58, 29.68], [0.92, 8.61, 29.06], [3.4, 8.64, 27.83], [0.89, 10.54, 27.45], [3.41, 0.76, 39.03], [4.61, 2.72, 38.3], [2.21, 2.72, 38.3], [0.93, 0.76, 37.81], [3.41, 0.76, 36.26], [0.93, 2.72, 36.22], [0.93, 0.76, 34.75], [2.17, 2.72, 34.06], [4.65, 2.72, 34.06], [3.41, 0.76, 33.34], [0.93, 0.79, 31.83], [3.42, 2.72, 31.8], [3.41, 0.78, 30.29], [4.64, 2.72, 29.53], [2.14, 2.69, 29.62], [0.89, 0.76, 28.89], [3.37, 0.7, 27.26], [0.92, 2.63, 27.28], [3.41, 4.68, 39.03], [4.61, 6.64, 38.3], [2.21, 6.64, 38.3], [0.93, 4.68, 37.81], [3.41, 4.68, 36.26], [0.93, 6.64, 36.22], [0.93, 4.68, 34.75], [2.17, 6.64, 34.06], [4.65, 6.64, 34.06], [3.41, 4.68, 33.34], [0.93, 4.64, 31.84], [3.42, 6.58, 31.89], [3.41, 4.65, 30.26], [4.66, 6.63, 29.7], [2.18, 6.64, 29.74], [0.96, 4.66, 28.96], [3.5, 4.77, 27.17], [0.98, 6.63, 27.57]], "largest_force_eV_per_A": 0.045}, "notes_on_the_results": {"warnings": ["The joined cell has rearranged, moving an atom of O in BiTaO₄ by 1.4 Å, and another search could end elsewhere.", "The crystals have begun to react or mix, and the values include that. These atoms have lost at least half of their shortest bonds to their own crystal, and are bonded to the other: 1 O of BiTaO₄ (from Bi to Y).", "Alone, the slab of BiTaO₄ has rearranged, moving an atom of Bi by 1.5 Å. Its bare levels are that slab's, and the work is measured against it.", "The method joins the film to the table's slab again only where under 0.5 J/m² of work is left, so this joined cell is the search's own, and may not be the lowest. A lower one would have a higher work, and could have another line-up and dipole.", "The comparison with measurements had each search's own bare slabs and joined cell, so it doesn't test a work that is found this way.", "The comparison with measurements had no search of the whole zone, and took every spin–orbit shift from r²SCAN, so it doesn't test how the edges of BiTaO₄ are found here."]}, "run_times": ["structure search with the learned potential PET-MAD and D3 (138 atoms): 451 s on 16 vCPUs (AMD EPYC).", "r²SCAN+rVV10 potentials and edges of a bulk crystal in our DFT code (24 atoms): 6 s on 16 vCPUs (AMD EPYC).", "HSE06 band edges of a bulk crystal in our DFT code (24 atoms): 16 s on 60 vCPUs (AMD EPYC).", "r²SCAN+rVV10 relaxation of a slab in our DFT code, 4 runs (54 to 138 atoms): 79 to 1,728 s each on 16 vCPUs (Intel Xeon).", "r²SCAN+rVV10 single point of a slab in our DFT code (138 atoms): 426 s on 60 vCPUs (Intel Xeon).", "r²SCAN+rVV10 single point of a slab in our DFT code, 2 runs (54 to 84 atoms): 179 to 291 s each on 16 vCPUs (Intel Xeon).", "r²SCAN+rVV10 single point of the table's slab in our DFT code (84 atoms): 158 s on 16 vCPUs (AMD EPYC).", "HSE06 band edges of BiTaO₄, at listed points and over the zone, in our DFT code (24 atoms): 24 s on 16 vCPUs (AMD EPYC).", "HSE06 band edges of BiTaO₄ over the zone, without and with spin–orbit coupling, each started from r²SCAN, in our DFT code (24 atoms): 418 s on 16 vCPUs (Intel Xeon)."]}